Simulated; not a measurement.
{"series": "Crystals of P and Zn", "what_changes": "the composition, and with it the structure", "about": "These values are gathered from the members' own records, and the series may have further members that aren't given here. A pair of members is compared in the methods that have both. The methods disagree on it if two put it in opposite orders, each by more than any stated margin, and it's otherwise too close to tell if one is within that margin. Signs are counted likewise. A percentage is null where the mean size is within the margin. Agreement between methods doesn't show that they're right.", "quantities": [{"quantity": "the static energy of formation from the elements, in eV an atom", "methods_and_checks": ["Plane-wave PAW DFT, with no Hubbard U or spin–orbit coupling. rev-vdW-DF2 made the structures, and the other functionals are single points on those. Each energy had a search for lower electronic states, and is extrapolated to no smearing. optB88-vdW is close kin to rev-vdW-DF2, so their agreement shows little, and RPBE has no dispersion, which leaves layered and molecular crystals strained or unbound. P is counted from black phosphorus. This sort of solid hasn't been checked against measurements here."], "members": [{"member": "ZnP4 in P4_12_12 (92)", "rev-vdW-DF2": -0.115, "r²SCAN+rVV10": -0.154, "optB88-vdW": -0.123, "RPBE": -0.125}, {"member": "ZnP2 in P4_12_12 (92)", "rev-vdW-DF2": -0.25, "r²SCAN+rVV10": -0.316, "optB88-vdW": -0.272, "RPBE": -0.298}, {"member": "Zn3P2 in P4_2/nmc (137)", "rev-vdW-DF2": -0.189, "r²SCAN+rVV10": -0.26, "optB88-vdW": -0.216, "RPBE": -0.233}], "agreement": {"margin": 0.01, "all methods": {"on_each_member's_sign": {"agree": 3, "disagree": 0}, "on_each_pair's_order": {"agree": 3, "disagree": 0}}, "r²SCAN+rVV10 against rev-vdW-DF2": {"on_each_member's_sign": {"agree": 3, "disagree": 0}, "on_each_pair's_order": {"agree": 3, "disagree": 0}, "mean_difference": -0.0587, "mean_absolute_difference_as_percent_of_the_mean_size": 31.8, "mean_absolute_difference_in_changes_between_members_as_percent_of_their_mean_size": 23.7}, "optB88-vdW against rev-vdW-DF2": {"on_each_member's_sign": {"agree": 3, "disagree": 0}, "on_each_pair's_order": {"agree": 3, "disagree": 0}, "mean_difference": -0.019, "mean_absolute_difference_as_percent_of_the_mean_size": 10.3, "mean_absolute_difference_in_changes_between_members_as_percent_of_their_mean_size": 14.1}, "RPBE against rev-vdW-DF2": {"on_each_member's_sign": {"agree": 3, "disagree": 0}, "on_each_pair's_order": {"agree": 3, "disagree": 0}, "mean_difference": -0.034, "mean_absolute_difference_as_percent_of_the_mean_size": 18.4, "mean_absolute_difference_in_changes_between_members_as_percent_of_their_mean_size": 28.1}}}]}